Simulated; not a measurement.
{"formula": "BaCr2Se4", "space_group": "Pmmn", "property": "magnetic ground state among collinear orders", "method": {"name": "r²SCAN+rVV10", "program": "dft", "known_error": "On insulators without a U in our tests, it told rightly whether a magnet has a net moment or is an antiferromagnet in 124 of 135, missed measured ordered moments by 0.4 μB on average, and gave an order to 9 of 22 that really have none. Its competing phases and elements may have used any of our builds. Put on one zero, their energies agreed within 0.13 meV per atom in nine of ten, but about one magnetic run in fifty ended in another state."}, "notes": ["The moments are spins alone, and a site's is that within a sphere whose radius is about 0.4 of its atom's shortest bond.", "A label such as Cr1 counts that element's sites, in the structure's order.", "Without a U, the gap in r²SCAN+rVV10 of a compound with moments on an open d shell can be several times too narrow."], "caution": "Some of these results are doubtful; see the notes after them.", "values": {"magnetic_order": "antiferromagnetic", "kind_of_order_is_decided_in_this_method": false, "net_moment_μB_per_formula_unit": 0.0, "site_moments_μB": {"Cr1": [2.93, -2.93], "Cr2": [2.92, -2.92], "Se1": [0.09, -0.09], "Se2": [0.09, -0.09], "Se3": [0.09, -0.09]}, "list_of_orders": [{"order": "the ground state's order (spins opposed in none of the Cr1–Cr2 pairs at 3.71 Å, none of the Cr2–Cr2 pairs at 7.42 Å, 1/3 at 7.45 Å, 1/4 of the Cr1–Cr1 pairs at 7.46 Å and all of the Cr2–Cr2 pairs at 7.49 Å)", "energy_meV_per_magnetic_atom": -0.2}, {"order": "parallel spins", "energy_meV_per_magnetic_atom": 0}, {"order": "spins opposed in 1/4 of the Cr1–Cr2 pairs at 3.71 Å, half of the Cr2–Cr2 pairs at 7.42 Å, 5/6 at 7.45 Å, 5/8 of the Cr1–Cr1 pairs at 7.46 Å and half of the Cr2–Cr2 pairs at 7.49 Å", "energy_meV_per_magnetic_atom": 13.5}, {"order": "spins opposed in all of the Cr1–Cr2 pairs at 3.71 Å, none of the Cr2–Cr2 pairs at 7.42 Å, 1/3 at 7.45 Å, 3/4 of the Cr1–Cr1 pairs at 7.46 Å and all of the Cr2–Cr2 pairs at 7.49 Å", "energy_meV_per_magnetic_atom": 26}]}, "structure": {"origin_choice": 2, "cell": {"a": 7.454, "b": 14.934, "c": 6.47}, "sites": [["Ba", "2a", 0.25, 0.25, 0.1408], ["Ba", "2b", 0.25, 0.75, 0.4743], ["Cr", "4c", 0, 0, 0], ["Cr", "4e", 0.25, 0.0008, 0.4958], ["Se", "4e", 0.25, 0.0914, 0.8238], ["Se", "4e", 0.25, 0.5908, 0.1588], ["Se", "8g", 0.0004, 0.5924, 0.6664]], "relaxed_in": "r²SCAN+rVV10", "starting_structure": "a guess, made by putting other elements into another crystal's structure, and relaxing or resizing it with learned potentials"}, "ground_state": {"method": "r²SCAN+rVV10", "program": "dft", "energy_above_hull_meV_per_atom": 0}, "notes_on_the_results": {"notes": ["By their coarse meshes of k-points, the list's energies can be several meV off.", "The magnetic order is undecided, since the lowest states are too close to rank with confidence. One of them has a net moment of 6.0 μB per formula unit, and the values are for another. Spins are parallel out to 7.42 Å, and opposed in 1/3 of the Cr2–Cr2 pairs at 7.45 Å and in 1/4 of the Cr1–Cr1 pairs at 7.46 Å. The spins form alternating (010) layers, 7.5 Å apart.", "This is the lowest state found from 44 collinear starts. The list's distances and energies, per Cr, are from rougher runs with fewer k-points, on the structure relaxed from parallel spins. With the full k-points, and relaxed only where that promised a gain, this state lies 0.3 meV per Cr below parallel spins. Relaxing this order promised next to no gain, so its structure is the one to which the parallel start relaxed. The gap depends on the order: in r²SCAN+rVV10 and on the same k-points, another state, with a net moment of 6.0 μB per formula unit, has a gap that is 0.22 eV narrower. The list leaves out further states, from +13.7 up."]}}